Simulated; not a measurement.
{"property": "binding of a point defect to a dislocation", "host": "Pt", "host_structure": "fcc", "dislocation": "1/2⟨110⟩ edge dislocation", "burgers_vector": "1/2⟨110⟩, 2.77 Å long", "line": "⟨112⟩", "glide_plane": "{111}", "defect": "interstitial N", "series": ["Interstitials at the 1/2⟨110⟩ edge dislocation in Pt, by defect", "Interstitial N at the dislocations of Pt, by dislocation", "Interstitial N at the 1/2⟨110⟩ edge dislocation in fcc elements, by host"], "definition": "The defect's energy in the perfect crystal less that at its best place found at the core, each over the same cell without it, so that a positive value means attraction. The defect is defined by the atoms added and removed, and may take any shape.", "cell": "A periodic cell of 744 atoms, 9.6 Å long along the line, has two straight dislocations of opposite sign. Each lies 25 Å from the nearest other, and the cell was strained to cancel its mean normal stresses across the line, which leaves shear stresses of up to 0.5 GPa. Like dislocations repeat every 43 Å on a glide plane, which makes a split or spread core narrower than a lone one. One dislocation takes the defect.", "method": "Plane-wave PAW DFT in our DFT code, at 0 K, with no vibrations or spin–orbit coupling. Every run has a cutoff of 330 eV (the middle of its fade, and below the program's default for many elements), with our DFT code's larger frozen core for Pt, and Gaussian smearing of 0.25 eV. PBEsol relaxed the structures, at its own lattice. The values in r²SCAN and RPBE are single points on those, scaled to each one's own volume. Each supercell's energy follows our DFT code's search for lower electronic states, magnetic ones included. The reference is a perfect supercell of 288 atoms with the same length along the line. Forces are under 0.02 eV/Å, with the atoms over 11 Å across the line from the defect held, on a 1×1×2 k-mesh that is shifted by a quarter step. Half-shifted meshes of 2×2×7 and 3×3×7 in the two cells, run from the same moments with no new search, change PBEsol's binding by -0.03 eV, which is added to each method's value. They also decide between places within 0.08 eV.", "search": "At the core the learned potential PET-MAD made 72 relaxations, from unlike hollows and other places and from random leaps. DFT relaxed 4 structures: the lowest of those. The perfect crystal was searched likewise, with 1 in DFT.", "known_errors": "This kind of calculation narrowly missed its check against measurements. r²SCAN gave 9 of 13 bindings within a factor of 1.5 (median error 18%), while H in Al, N in Fe, O in Ta and Ag in Al were 36 to 70% too weak. Differences between like cases had 13 of 16 signs right, but a median error of 53%, where 50% was allowed. That covers only the hosts Al, Fe, Ni, Cu, Ag, Ta and W. In a test with embedded-atom potentials, this cell bound a vacancy 16% more strongly in Al and 26% more strongly in Cu than a cell over twice as wide. In 5 DFT repeats, a line at least half as long again changed the binding by 0.015 eV (3%) on average. In 11 random cases, a search twice as wide and from another seed changed none by over 0.03 eV (3%). On nine bindings in Al, Cu, Mo and W, eight of them in smaller cells, r²SCAN in VASP differed by 0.012 eV (2%) on average, and by at most 0.035 eV (9%). On 27 in Al, Nb and Ta it differed by 0.029 eV (4%) on average, and most for Fe, whose moments differed too: by 0.12 eV (14%) in Ta, and by 0.23 eV in Nb, where our DFT code found no binding. In 58 tests of r²SCAN, PBEsol and RPBE on small cells, these settings gave forces within 0.5% of those at 600 eV with the default cores.", "binding_energy_eV": {"PBEsol": 1.0, "r²SCAN": 0.96, "RPBE": 0.85}, "agreement": "All find attraction. They span 0.15 eV, or 16% of their mean size.", "by_place": {"about": "PBEsol's binding at each unlike place that it relaxed, on the relaxations' mesh, plus the finer meshes' change of the best place's binding. So the other rows can be 0.1 eV off.", "columns": ["x from the core's middle (Å)", "y", "the clean site's volume (% over the crystal's)", "nearest atoms", "binding (eV)"], "rows": [[-0.6, 1.6, 6.1, "4 Pt at 1.95–1.99 Å", 1.0], [-0.5, 1.0, 4.5, "4 Pt at 1.96–2.02 Å", 0.85], [2.4, 2.9, 4.9, "4 Pt at 1.91–1.99 Å", 0.78], [4.0, 1.7, 4.3, "4 Pt at 1.94–1.96 Å", 0.77]]}, "structures_in_PBEsol": {"about": "Of the main states. Atoms are given in Å from the guest, with z along the line, and at the core y normal to {111}. The crystal's nearest neighbours are 2.77 Å apart. An interstitial's clean site is the six nearest atoms of the clean cell. A Löwdin charge depends on its basis, and suits only a comparison of the two places.", "clean_core": {"atoms_unlike_the_crystal's_by_common_neighbour_analysis_in_4.80_ang_of_line": {"hcp": 6, "other": 8}}, "at_the_core": {"ang_from_the_core's_middle": 1.7, "side": "away from the extra half-plane (stretched)", "clean_site's_Voronoi_volume_percent_over_the_crystal's": 6.1, "nearest_atoms": "4 Pt at 1.95–1.99 Å", "host_atoms_that_moved_over_0.3_bonds": 0, "Lowdin_charge_e": -0.62, "moment_added_to_the_cell_muB": 0.0, "atoms": ["N 0.00 0.00 0.00", "Pt 0.06 1.95 -0.04", "Pt 0.16 -0.35 1.93", "Pt -1.76 -0.29 -0.87", "Pt 1.78 -0.28 -0.85", "Pt 0.10 -2.72 0.53", "Pt -0.09 -0.28 -3.17", "Pt -1.48 1.86 2.34", "Pt -1.18 -2.63 -1.90", "Pt 1.61 1.88 2.42", "Pt -1.51 1.91 -2.48", "Pt 1.55 1.85 -2.50", "Pt 1.39 -2.64 -1.91", "Pt -3.19 -0.21 1.57", "Pt -2.98 1.98 -0.05", "Pt -2.49 -2.56 0.53", "Pt 3.21 -0.24 1.67", "Pt 3.08 1.93 -0.02", "Pt 2.70 -2.58 0.51", "Pt -1.19 -2.61 2.91"]}, "in_the_perfect_crystal": {"nearest_atoms": "4 Pt at 1.91 Å", "host_atoms_that_moved_over_0.3_bonds": 0, "Lowdin_charge_e": -0.6, "moment_added_to_the_cell_muB": 0.0, "atoms": ["N 0.00 0.00 0.00", "Pt 0.00 0.64 -1.80", "Pt 1.57 0.64 0.90", "Pt 0.00 -1.91 0.01", "Pt -1.57 0.64 0.89", "Pt 0.00 0.58 3.18", "Pt 1.39 -1.70 -2.40", "Pt 2.78 0.57 -1.60", "Pt -1.39 -1.70 -2.40", "Pt 0.00 2.85 1.58", "Pt 2.78 -1.70 0.01", "Pt 1.39 -1.70 2.41", "Pt -2.79 0.57 -1.60", "Pt -1.40 -1.70 2.41", "Pt 1.39 2.84 -0.81", "Pt -1.39 2.84 -0.81", "Pt -2.79 -1.71 0.00"]}}, "run_times": ["PBEsol relaxation of the host alone in the dipole's cell, with a search for lower electronic states, in our DFT code (744 atoms): 290 s on one H100.", "a search of a defect's sites and shapes, with the learned potential PET-MAD, 2 runs (288 to 744 atoms): 254 to 349 s each on 16 vCPUs (Intel Xeon).", "PBEsol relaxation of the defect in the dipole's cell, with a search for lower electronic states, in our DFT code, 4 runs (745 atoms): 246 to 276 s each on one H100.", "PBEsol single point of the host alone in the dipole's cell, on a finer mesh, in our DFT code (744 atoms): 273 s on one H100.", "PBEsol single point of the defect in the dipole's cell, on a finer mesh, in our DFT code (745 atoms): 271 s on one H100.", "r²SCAN single point of the defect in the dipole's cell, with a search for lower electronic states, in our DFT code (745 atoms): 403 s on one H100.", "r²SCAN single point of the host alone in the dipole's cell, with a search for lower electronic states, in our DFT code (744 atoms): 395 s on one H100.", "RPBE single point of the defect in the dipole's cell, with a search for lower electronic states, in our DFT code (745 atoms): 217 s on one H100.", "RPBE single point of the host alone in the dipole's cell, with a search for lower electronic states, in our DFT code (744 atoms): 213 s on one H100.", "PBEsol relaxation of the host alone in the perfect supercell, with a search for lower electronic states, in our DFT code (288 atoms): 32 s on one H100.", "PBEsol relaxation of the defect in the perfect supercell, with a search for lower electronic states, in our DFT code (289 atoms): 35 s on one H100.", "PBEsol single point of the host alone in the perfect supercell, on a finer mesh, in our DFT code (288 atoms): 36 s on one H100.", "PBEsol single point of the defect in the perfect supercell, on a finer mesh, in our DFT code (289 atoms): 31 s on one H100.", "r²SCAN single point of the defect in the perfect supercell, with a search for lower electronic states, in our DFT code (289 atoms): 54 s on one H100.", "r²SCAN single point of the host alone in the perfect supercell, with a search for lower electronic states, in our DFT code (288 atoms): 52 s on one H100.", "RPBE single point of the defect in the perfect supercell, with a search for lower electronic states, in our DFT code (289 atoms): 29 s on one H100.", "RPBE single point of the host alone in the perfect supercell, with a search for lower electronic states, in our DFT code (288 atoms): 32 s on one H100."]}